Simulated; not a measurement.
{"film": "amorphous In–Ga–Zn oxide (In:Ga:Zn = 2:1:2)", "defect": "an added O₂ molecule", "series": "O₂ molecules in amorphous In–Ga–Zn oxide (In:Ga:Zn = 2:1:2), from site to site", "method": "Plane-wave PAW DFT in our DFT code, at the one k-point (¼, ¼, ¼) and at the film's own fixed lattice. r²SCAN found the structures, with the middle of a smooth cutoff at 330 eV in the searches and then at 540 eV. HSE06, DD-PBE0 and HISS are single points at those structures, at 510 eV. DD-PBE0 has 1/ε∞ = 0.265 of exact exchange, by the film's calculated ε∞, and HISS is a double range-separated hybrid. An even number of electrons was relaxed without spin, and then tested for a lower magnetic state in r²SCAN, but not in the hybrids. \"HSE06, relaxed\" is no single point, but has each structure converged again in HSE06. At each charge DFT relaxed starting structures about the site. Where a first round of those gave a form of the wanted sort, with an even number of electrons, a learned potential proposed more. The lowest form of that sort was taken, which needn't be the lowest in the cell. Where hops were searched, it then settled, step by step, into any lower minimum that it reaches with its charge kept, either over less than 0.2 eV or, if that minimum is no hop away, by a way no higher than its lowest hop. The film wasn't annealed about it. The two added O stay bonded: as a molecule at 0, a superoxide at −1 and a peroxide at −2. Unlike other even forms, the molecule was relaxed with spin, as a triplet, and has to keep at least 1.4 of its spin of 2 on its own atoms. Two separate added O may lie lower, and so may the charge −4, as two oxide ions. The first starts lay within about 3.5 Å of the chosen O, and were followed wherever they relaxed to. No dispersion correction was added, which would lower a molecule's energy in the film. Its turning and rattling are treated as harmonic vibrations, which is crude in a wide void. A hop moves the defect by over 1.5 Å, or changes which anions are bonded to each other. It keeps its charge all the way, and in r²SCAN has a barrier back of at least 0.15 eV. Ways on which the charge leaves for a band weren't aimed at, and don't count. A hop may only cross the void that it's in, and leaving that can take several times as much, so the lowest doesn't show how mobile it is. It starts beside its cell's widest void, so the barriers to leaving that are probably higher than those between narrower places. Only the triplet's moves to other voids were aimed at, and at most sites only to those in which the molecule has at least 1.6 of its spin. That shuts out narrow voids, and any where it shares its spin with the film's O. A way counts if it keeps 1.4 at every minimum, though it may have less at a saddle. Splitting, or bonding to the film's O as a singlet, may be easier. A hop's barrier is r²SCAN's highest saddle over the start, with no zero-point energy or correction for images. Where it has several, those within 0.1 eV of that one were tested too, and some lower ones, as where its prefactor is large. Its rate adds the waiting time over any of them that lengthens the wait by a quarter or more in some method. An untested one may still be the slowest. A rate is along that one way, and counts no time in any minimum but the start. A hop's end may fall further. A single hop may be undone, so these aren't the activation energies of diffusion. Climbing-image nudged elastic bands (NEBs) ran towards the likeliest neighbouring minima. A saddle was sought at each hump, and any that converged was relaxed down both sides, until saddles, or NEBs with no hump, joined the two ends, or a few rounds had run. The lowest hops found are given, with each sort of end in turn. Rates are from harmonic transition-state theory with quantum modes and no thermal expansion, times Skodje and Truhlar's tunnelling factor for a parabolic barrier. A prefactor is one saddle's rate divided by exp(−barrier/kT), so it includes the zero-point energy, which the barrier leaves out. Every method's rate has r²SCAN's prefactor, in which any other mode within 15 cm⁻¹ of zero counts as 15. The modes are the whole cell's, at the lower cutoff. Structures and charges are r²SCAN's. A way that was still unjoined after a few rounds of NEBs was dropped, unless those put it under every joined hop, in which case more were run. In, Ga and Zn count as bonded to O, F or N within 2.65, 2.35 and 2.5 Å, and to Cl within 0.35 more. Two anions are bonded within 2.1 Å, or 2.3 with Cl. A metal's count of O leaves out an added O₂. Its bond to O is broken or made if it passes that length by 0.15 Å on both sides.", "film's_making": "The film is modelled by 7 cubic, periodic and stoichiometric cells of 161 atoms, with no surface and no hydrogen of their own. A learned potential cooled each from a melt, at 10 K/ps from 1,900 to 700 K, at no pressure. 1 more of this film's cells was dropped for beginning to crystallise. r²SCAN relaxed the cells to zero pressure, though a cube keeps a shear stress of about 1 GPa, and aged them: it put a vacancy (neutral, and +2) or a proton at each O, or a hydride beside each metal atom, relaxed, undid that and relaxed again, and kept any form that was over 0.04 eV lower with no O–O or metal–metal bond. A wider search can still find lower ones. A sputtered or ALD film isn't made so, and its structure may differ.", "known_errors": "At 14 sites of seven such defects in two compositions, r²SCAN's search was repeated with about twice the starts and paths. Two, of F and Cl in an O's place, found lower starts and hadn't ended. Of the others' 14 lowest barriers, eight stayed within 0.05 eV, and six fell, by 3 to 23%, so a lower hop is often missed. Converged again in cells four times as large, in r²SCAN at the lower cutoff, 13 barriers moved by 0.06 eV (root mean square; 4% of their mean), and one of them by about 20%. Another, which moves 26 atoms, didn't converge there. At the same structures, 94 r²SCAN barriers, none of them O₂'s, differed in VASP by 0.05 eV (root mean square; 4% of their mean), and the oxide ion's by 9%. Against the RPA at the same structures, 131 barriers of F, Cl, N₂ and the oxide ion differed by 8% in r²SCAN, 4% in HSE06, 5% in DD-PBE0 and 14% in HISS (root mean squares, over their mean of 1.3 eV). These defects' prefactors weren't tested, and nor was the harmonic approximation.", "lab_check": "We know of no measured barrier or rate that is surely this defect's, so these values are unchecked.", "cell": {"atoms": "In28 Ga14 Zn28 O91", "side_Å": 12.82, "film's_density_g/cm³": 6.03}, "site": "cell 6, site 149, an O that was chosen beside its cell's widest void", "charges": [{"charge": "0", "start": {"it_is": "a triplet O₂ molecule", "bonds": ["O–O at 1.208 Å"], "its_anions": [{"atom": "O", "its_metals_(and_how_many_O_each_has)": "none", "Bader_charge_e": -0.08, "spin": 0.9}, {"atom": "O", "its_metals_(and_how_many_O_each_has)": "none", "Bader_charge_e": -0.01, "spin": 0.97}]}, "other_charges'_lowest_forms,_with_electrons_at_the_conduction_edge": {"−1": {"away_Å": 1.7, "over_this_start,_with_that_move_but_no_barrier_eV": {"r²SCAN": -0.19, "HSE06": -0.26, "DD-PBE0": -0.63, "HISS": -0.66, "HSE06, relaxed": -0.29}}, "−2": {"away_Å": 1.9, "over_this_start,_with_that_move_but_no_barrier_eV": {"r²SCAN": 0.1, "HSE06": -0.08, "DD-PBE0": -0.79, "HISS": -0.77, "HSE06, relaxed": -0.14}}}, "search": "12 relaxations at neighbouring places, 8 NEBs and 3 saddles, some of which may be the same", "hops": [{"hop": "O₂ moves to another place", "its_move_Å": 6.03, "saddles_on_the_way": 2, "film's_change": {"furthest_move": "O by 6.72 Å", "move_over_0.5_Å": "4 O and 1 Zn", "bonds_broken": "1 In–O and 1 Zn–O", "bonds_made": "1 In–O, 1 Ga–O and 1 Zn–O"}, "saddle": {"its_unstable_mode_moves_most": "O", "bonds": ["O–O at 1.215 Å"], "its_anions": [{"atom": "O", "its_metals_(and_how_many_O_each_has)": "none", "Bader_charge_e": -0.02, "spin": 0.95}, {"atom": "O", "its_metals_(and_how_many_O_each_has)": "Zn at 2.48 Å (4 O)", "Bader_charge_e": -0.13, "spin": 0.83}], "moving_O's_metals": "Zn at 2.48 Å (4 O)", "atoms_within_3.5_Å_of_the_moving_O_xyz": "O 0.00 0.00 0.00; O -0.48 -0.81 0.76; Zn 0.41 -0.70 -2.34; O -2.08 1.13 0.73; O 1.01 -2.12 -1.12; Zn 2.18 -1.42 0.28; O 1.71 -0.64 2.01; Ga -0.76 2.22 1.44; In -2.53 0.80 -1.36; O 2.97 0.38 -0.36; O -1.52 -0.65 -2.53; O 1.01 2.67 1.21; O 1.33 0.93 -2.81; In 2.60 1.27 1.64; Ga -0.25 -3.34 -0.38; O -1.98 -2.72 -0.49", "imaginary_wavenumber_cm⁻¹": 73}, "end": {"it_is": "a triplet O₂ molecule", "bonds": ["O–O at 1.213 Å"], "its_anions": [{"atom": "O", "its_metals_(and_how_many_O_each_has)": "none", "Bader_charge_e": -0.11, "spin": 0.85}, {"atom": "O", "its_metals_(and_how_many_O_each_has)": "none", "Bader_charge_e": -0.08, "spin": 0.88}]}, "end_over_the_start_eV": {"r²SCAN": 1.46, "HSE06": 1.7, "DD-PBE0": 1.69, "HISS": 1.72, "HSE06, relaxed": 1.7}, "barrier_eV": {"r²SCAN": 1.62, "HSE06": 1.83, "DD-PBE0": 1.81}, "barrier's_range_across_methods": {"eV": 0.24, "percent_of_their_mean": 14}, "zero-point_change_eV": 0.02, "other_saddles_that_slow_it": [{"over_r²SCAN's_highest_eV": {"r²SCAN": -0.01, "HSE06": 0.13, "DD-PBE0": 0.15, "HISS": 0.23}, "imaginary_wavenumber_cm⁻¹": 42, "zero-point_change_eV": 0.01, "prefactor_THz": {"100 °C": 0.097, "250 °C": 0.09, "400 °C": 0.086}}], "rates": {"100 °C": {"prefactor_THz": 0.22, "log10_of_the_rate_per_second": {"r²SCAN": -11.0, "HSE06": -15.6, "DD-PBE0": -15.5, "HISS": -17.2}, "range_in_decades": 6.3}, "250 °C": {"prefactor_THz": 0.23, "log10_of_the_rate_per_second": {"r²SCAN": -4.7, "HSE06": -8.0, "DD-PBE0": -8.0, "HISS": -9.2}, "range_in_decades": 4.4}, "400 °C": {"prefactor_THz": 0.23, "log10_of_the_rate_per_second": {"r²SCAN": -1.3, "HSE06": -3.8, "DD-PBE0": -3.8, "HISS": -4.7}, "range_in_decades": 3.4}}, "notes": ["At the saddle, a run in relaxed HSE06 failed.", "Its rates count the other saddle given too, while the barrier and the prefactor beside them are those of r²SCAN's highest alone. A height over it is from single points at both saddles, as the search left them, with spin."]}], "notes": ["In r²SCAN, HSE06, DD-PBE0, HISS and relaxed HSE06, another charge's lowest form lies under the top of every hop that was found, so it may sooner change its charge in a film that has free electrons. Doing so in place may take more."]}], "note_on_the_runs": "A run of rough relaxations has up to four, with the time of all and the steps of the longest.", "run_times": ["rough r²SCAN relaxations of a search, in our DFT code, 3 runs (163 atoms): 1,060 to 1,495 s each on 8 vCPUs (AMD EPYC).", "rough r²SCAN bands, with their saddles and descents, in our DFT code, 8 runs (163 atoms): 824 to 3,800 s each on 8 vCPUs (AMD EPYC, Intel Xeon).", "r²SCAN saddle search and single point, in our DFT code (163 atoms): 1,363 s on 16 vCPUs (Intel Xeon).", "single points in HSE06, DD-PBE0, HISS, with the search for lower states, in our DFT code, 2 runs (163 atoms): 3,502 to 5,963 s each on 32 vCPUs (AMD EPYC).", "r²SCAN relaxation and single point, in our DFT code (163 atoms): 899 s on 16 vCPUs (Intel Xeon).", "HSE06 relaxation and single point, in our DFT code (163 atoms): 1,905 s on 32 vCPUs (AMD EPYC).", "the whole cell's rough r²SCAN force constants, by finite differences, in our DFT code, 2 runs (163 atoms): 12,836 to 17,970 s each on 8 vCPUs (AMD EPYC, Intel Xeon).", "the whole cell's rough r²SCAN force constants, by finite differences, in our DFT code (163 atoms): 295 s on one H100.", "single points in r²SCAN, HSE06, DD-PBE0, HISS, with the search for lower states, in our DFT code, 4 runs (163 atoms): 325 to 483 s each on one H100."]}